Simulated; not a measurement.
{"formula": "Ra2SiSe2S2", "space_group": "P2_1/m", "property": "orbital make-up of the electronic states", "method": {"name": "r²SCAN+rVV10, with Löwdin's projections of the states", "program": "our DFT code", "known_error": "In our tests on 61 crystals, our DFT code and VASP agreed within 0.05 eV on a centre and 1 point on a share nine times in ten, but another choice of orbitals often changes a share by 10 to 60% of itself, and typically moves a centre by 0.1 eV, or by 0.3 for an early metal's d and 0.7 for a metal's p."}, "notes": ["Our DFT code projects the states on free atoms' orbitals, made orthogonal by Löwdin's method, and our own script averages over energy, so counts and shares are approximate.", "A shell's centre is the mean energy of the middle 80% of its filled states, over all its element's atoms, and its marks are the means around their 10% and 90% points. Its count includes its share of the bonds, so a formally empty shell has one too.", "Energies are from the valence-band top, and states are counted down to −17 eV. A shell may have gaps between its marks, so its centre is a mean and needn't be a level. Weight in a distant band can pull a mark far out, and the centre too.", "The shares of the highest filled and the lowest empty state are means over any states that are degenerate with them. Those within 0.3 eV can differ, since a flatter band nearby can outweigh that state.", "The empty d shell of Ra is projected on for the shares, and not for the counts.", "The d shell of Ra is wide enough to take in part of the neighbours' states, so its weight in the filled states can be too high.", "These states are calculated without spin–orbit coupling, which would split Se 4p.", "The remaining notes are on the crystal's structure and ground state.", "Nearly all the compounds of Ra from which the hull is built are copies of like elements' compounds, so a missing competing phase is likelier than usual.", "The gap in r²SCAN+rVV10 is typically 20 to 30% too narrow, by our tests."], "caution": "Some of these results are doubtful; see the notes after them.", "structure": {"cell": {"a": 6.96, "b": 6.924, "c": 9.266, "beta": 109.1}, "sites": [["Ra", "2e", 0.2077, 0.25, 0.0399], ["Ra", "2e", 0.2814, 0.25, 0.5752], ["Si", "2e", 0.8077, 0.25, 0.216], ["Se", "2e", 0.5993, 0.25, 0.3617], ["Se", "2e", 0.6516, 0.25, 0.956], ["S", "4f", 0.0009, 0.5046, 0.7279]], "relaxed_in": "r²SCAN+rVV10", "starting_structure": "a guess, made by putting other elements into another crystal's structure, with its cell estimated from like compounds, by learned potentials and a fit to DFT's volumes"}, "values": {"filled_shells": {"Si 3p": {"electrons_per_atom": 2.3, "centre_eV": null, "lower_mark_eV": null, "upper_mark_eV": -2.9}, "Se 4p": {"electrons_per_atom": 5.0, "centre_eV": -1.33, "lower_mark_eV": -4.0, "upper_mark_eV": -0.3}, "S 3p": {"electrons_per_atom": 5.0, "centre_eV": -1.75, "lower_mark_eV": -4.4, "upper_mark_eV": -0.4}}, "shares_within_0.3_eV_of_the_valence_band_top_percent": {"Se 4p": 66, "S 3p": 26, "Ra 6d": 5, "the rest": 3}, "shares_within_0.3_eV_of_the_conduction_band_bottom_percent": {"Ra 6d": 29, "Se 4p": 15, "Si 3p": 8, "S 3p": 6, "the rest": 43}, "shares_of_the_highest_filled_state_percent": {"Se 4p": 82, "S 3p": 15, "Ra 6d": 1, "the rest": 2}, "shares_of_the_lowest_empty_state_percent": {"Se 4p": 15, "Ra 6d": 9, "S 3p": 6, "Si 3p": 5, "the rest": 65}}, "ground_state": {"method": "r²SCAN+rVV10", "program": "our DFT code", "energy_above_hull_meV_per_atom": 0, "magnetic_order": "none"}, "notes_on_the_results": {"notes": ["Part of Si 3p lies far down, among the s bands, which pull its lower mark down to −12.1 eV, and can pull its centre too, which comes out at −6.08 eV, so neither is given as a value.", "The rest of the states lies in shells that aren't named, such as most elements' outer s, or in no orbital, as between the atoms. At the conduction-band bottom it is so large that the named shells are a poor description. Most metals' empty p shells aren't projected on, so their neighbours' counts and shares take in part of that weight."]}, "run_times": {"this_property": ["Our DFT code, r²SCAN+rVV10 single point with density of states, 2 runs (14 atoms, 48 k-points, 504-point k-mesh for the density of states): 72 to 95 s each on 16 vCPUs (Intel Xeon).", "Of these, the runs added for the analysis of the shells (methods run: r²SCAN+rVV10) used 19 vCPU-minutes.", "Of these, the runs added for the analysis of the band edges (methods run: r²SCAN+rVV10) used 25 vCPU-minutes.", "A calculation may also rest on runs that weren't added for it."]}}